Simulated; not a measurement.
{"formula": "Sc7Pt3", "space_group": "P6_3mc", "property": "a calculation that gave no result", "of": {"calculation": "magnetocrystalline anisotropy", "settings": {"functional": "r2SCAN", "self-consistent": false}}, "method": {"name": "magnetocrystalline anisotropy, for the crystal as relaxed in r²SCAN", "program": "dft"}, "notes": ["The remaining notes are on the crystal's structure and ground state.", "r²SCAN can give a metal moments that are too large, or that the real one lacks, and can choose the wrong order."], "structure": {"cell": {"a": 9.237, "c": 5.853}, "sites": [["Sc", "2b", "1/3", "2/3", 0], ["Sc", "6c", 0.1294, 0.8706, 0.1861], ["Sc", "6c", 0.463, 0.537, 0.4884], ["Pt", "6c", 0.1899, 0.8101, 0.754]], "relaxed_in": "r²SCAN", "starting_structure": "a guess, made by putting other elements into another crystal's structure, and relaxing or resizing it with learned potentials"}, "ground_state": {"method": "r²SCAN", "program": "dft", "energy_above_hull_meV_per_atom": 69, "magnetic_order": "ferromagnetic"}, "notes_on_the_results": {"notes": ["The anisotropy is not settled, since the spins' response to spin–orbit coupling could not be solved."]}, "run_times": {"this_calculation": ["r²SCAN single point with force-theorem magnetic anisotropy, stopped by an error (20 atoms, 112 k-points, spin-polarised): 3.9 min on 16 vCPUs (Intel Xeon)."]}}